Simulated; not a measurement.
{"property": "segregation of a dopant, solute or vacancy to a planar fault", "host": "RuAl", "host_structure": "B2", "fault": "antiphase boundary on (1 1 0), with a shift of 1/2[1 -1 1]", "guest": "Ge on a site of Ru", "series": ["Guests on sites of Ru at the antiphase boundary on (1 1 0), with a shift of 1/2[1 -1 1] in B2 RuAl"], "definition": "A segregation energy is that of the cell with the guest at a site, less that with it at the reference, 11.6 Å from the fault's middle. A negative one means that the fault binds the guest. As the clean fault relaxed, its two sides moved 0.6 Å sideways from the ideal structure's.", "method": "r²SCAN, with plane waves and PAW, in a fixed periodic cell of 132 sites, in which the faults lie 23 Å apart and the guest 8.4 Å from its images. The learned potential PET-MAD, which knows no charge, relaxed 15 starts, with the guest or its neighbours pushed off each site. r²SCAN relaxed every atom, from each ideal site, keeping each start's symmetry. The plane waves faded out smoothly about a cutoff of 450 eV, with Gaussian smearing of 0.2 eV, and energies are taken to zero width. It was relaxed on 3×3×1 k-points, and its energy is on 9×8×2. The DFT code's search for lower electronic states ran on each final structure, on the coarser mesh, and included magnetic ones. PBEsol and RPBE repeated the main sites as single points on r²SCAN's structures, at 360 and 360 eV. The structures were scaled by 0.998 for PBEsol and 1.013 for RPBE, which brings the pure host to that functional's own volume. There is no spin–orbit coupling, and no vibration or temperature. Neighbours are listed out to 3.15 Å, or to 1.22 times the nearest one's distance if that is more.", "known_errors": "These segregation energies haven't been checked against measurements. Wider or longer cells, or denser k-meshes, moved the energies of ten substitutional solutes in nonmagnetic elemental metals by 0.005 eV (5%) on average, and at most by 0.02. Larger cells weren't tried in compounds. A search with three times the starts and no symmetry changed one of 13 cases drawn at random, none of them an interstitial, by over 0.01 eV. That was Ni in TiN, by 0.06, which can leave its site in several directions. A metal's expansion is an estimate, corrected by the finer mesh's stress and a guessed stiffness, and can differ by 0.05 Å from its relaxed structure's.", "doubts": ["Some of these results are doubtful; see the notes after them."], "segregation_energy_on_the_site_nearest_the_fault's_middle_eV": {"r2SCAN": 0.004, "PBEsol": -0.076, "RPBE": -0.066}, "agreement": "A method is within 0.01 of zero, so the sign is unsure. They span 0.08, or 164% of their mean size.", "sites": [{"height_ang": -0.97, "segregation_energy_eV": {"r2SCAN": 0.004, "PBEsol": -0.076, "RPBE": -0.066}, "r2SCAN": {"without_the_guest": {"neighbours_ang": "2 Al at 2.578, 2 Al at 2.598, 2 Ru at 2.627, 2 Al at 2.670, 1 Al at 2.761, 2 Ru at 2.983, 1 Ru at 3.026, 1 Ru at 3.058"}, "neighbours_ang": "2 Ru at 2.610, 2 Al at 2.643, 2 Al at 2.735, 2 Al at 2.739, 1 Ru at 2.796, 1 Ru at 2.924, 1 Al at 2.961, 1 Ru at 3.025, 1 Ru at 3.039", "move_off_the_site_ang": 0.12, "bader_charge_e": -0.72, "segregation_on_the_coarser_mesh_eV": 0.095}}, {"height_ang": -3.16, "segregation_energy_eV": {"r2SCAN": 0.48, "PBEsol": 0.387, "RPBE": 0.386}, "r2SCAN": {"without_the_guest": {"neighbours_ang": "2 Al at 2.525, 4 Al at 2.583, 2 Al at 2.588, 3 Ru at 2.983, 1 Ru at 2.998, 1 Ru at 3.026, 1 Ru at 3.058"}, "neighbours_ang": "2 Al at 2.668, 2 Al at 2.688, 2 Al at 2.740, 2 Al at 2.753, 1 Ru at 2.758, 1 Ru at 2.827, 2 Ru at 2.902, 1 Ru at 3.035, 1 Ru at 3.161", "move_off_the_site_ang": 0.15, "segregation_on_the_coarser_mesh_eV": 0.528}}, {"height_ang": -5.28, "segregation_energy_eV": {"r2SCAN": 0.007}, "r2SCAN": {"without_the_guest": {"neighbours_ang": "2 Al at 2.574, 4 Al at 2.580, 2 Al at 2.585, 3 Ru at 2.982, 2 Ru at 2.986, 1 Ru at 2.998"}, "neighbours_ang": "3 Al at 2.723, 3 Al at 2.728, 1 Al at 2.739, 1 Al at 2.744, 1 Ru at 2.876, 1 Ru at 2.883, 2 Ru at 2.889, 2 Ru at 2.901", "move_off_the_site_ang": 0.01, "segregation_on_the_coarser_mesh_eV": 0.028}}, {"height_ang": -9.5, "segregation_energy_eV": {"r2SCAN": -0.039}, "r2SCAN": {"without_the_guest": {"neighbours_ang": "8 Al at 2.584, 5 Ru at 2.982, 1 Ru at 2.985"}, "neighbours_ang": "2 Al at 2.721, 2 Al at 2.726, 3 Al at 2.732, 1 Al at 2.735, 3 Ru at 2.888, 2 Ru at 2.896, 1 Ru at 2.903", "move_off_the_site_ang": 0.01, "segregation_on_the_coarser_mesh_eV": -0.047}}, {"height_ang": -11.61, "role": "the reference", "stands_at_eV": 0.0, "r2SCAN": {"without_the_guest": {"neighbours_ang": "8 Al at 2.583, 6 Ru at 2.983"}, "neighbours_ang": "4 Al at 2.721, 4 Al at 2.730, 2 Ru at 2.889, 4 Ru at 2.898", "move_off_the_site_ang": 0.0}}], "relaxation_volume_at_the_reference_from_the_cell's_pressure_r2SCAN_ang3": 3.1, "clean_fault_r2SCAN": {"energy_mJ_per_m2": 610, "expansion_along_the_normal_ang": 0.17, "volume_for_each_site_ang3": 13.37}, "perfect_crystal_r2SCAN": {"space_group": "Pm-3m (221)", "unstrained_cell_to_which_the_indices_refer": {"a_ang": 2.983, "b_ang": 2.983, "c_ang": 2.983, "alpha": 90.0, "beta": 90.0, "gamma": 90.0}, "bulk_modulus_at_fixed_shape_and_sites_GPa": 220}, "structures_r2SCAN": {"about": "The atoms are those nearest the guest, in Å from it, with z along the fault's normal.", "cell_ang": [[0.0, 8.438, 0.0], [-8.95, 0.0, 0.0], [-1.492, 0.559, 23.374]], "at_a_height_of_-0.97_ang": ["Ge 0.000 0.000 0.000", "Ru 1.486 0.421 2.104", "Ru -1.491 0.419 2.102", "Al -1.556 2.134 -0.024", "Al 1.564 2.133 -0.024", "Al -1.577 -2.232 -0.044", "Al 1.587 -2.229 -0.046", "Al 1.574 -0.090 -2.240", "Al -1.568 -0.089 -2.244", "Ru 0.003 1.953 -2.001", "Ru 0.002 -2.135 -1.997", "Al -0.001 -1.688 2.433", "Ru -3.024 -0.073 0.027", "Ru 3.038 -0.072 0.030", "Al -0.003 2.537 2.335", "Al 2.982 -1.676 2.353", "Al -2.986 -1.676 2.353", "Ru 0.006 4.157 0.102", "Ru -2.983 2.011 -2.100", "Ru 2.987 2.012 -2.100", "Ru 0.004 -0.088 -4.220", "Ru -2.981 -2.200 -2.113", "Ru 2.986 -2.201 -2.114", "Al -0.004 0.455 4.362", "Al 2.981 2.550 2.344", "Al -2.982 2.549 2.345", "Ru 1.484 -3.751 2.197", "Ru -1.487 -3.750 2.199"], "at_the_reference": ["Ge 0.000 0.000 0.000", "Al -1.570 2.223 -0.002", "Al 1.570 -2.223 0.002", "Al -1.570 -2.223 0.001", "Al 1.570 2.223 -0.001", "Al -1.573 -0.003 2.232", "Al 1.573 0.003 -2.232", "Al -1.575 0.003 -2.232", "Al 1.575 -0.003 2.232", "Ru -0.002 -2.041 -2.045", "Ru 0.002 2.041 2.045", "Ru -0.002 2.051 -2.048", "Ru 2.898 0.000 0.000", "Ru -2.898 0.000 0.000", "Ru 0.002 -2.051 2.048", "Ru -2.980 2.104 2.111", "Ru 2.980 -2.104 -2.111", "Ru 2.984 2.102 2.110", "Ru -2.984 -2.102 -2.110", "Ru -2.981 -2.111 2.112", "Ru 0.000 -4.219 0.000", "Ru 2.981 2.111 -2.112", "Ru -0.002 0.004 -4.220", "Ru 0.002 -0.004 4.220", "Ru -2.985 2.109 -2.110", "Ru 2.985 -2.109 2.110"]}, "notes_on_the_results": {"doubts": ["The two farthest sites differ by 0.039 eV, or 8% of the largest energy near the fault, so the reference is that uncertain."]}, "run_times": ["r²SCAN relaxation of the perfect crystal, in the DFT code (2 atoms): 15 s on 8 vCPUs (AMD EPYC).", "a search of a boundary's structures on the learned potential PET-MAD (22 atoms): 35 s on 16 vCPUs (Intel Xeon).", "r²SCAN relaxation of a fault, with single points of it and of the perfect crystal, in the DFT code (22 atoms): 581 s on 16 vCPUs (AMD EPYC).", "a search of a guest's sites and forms on the learned potential PET-MAD (132 atoms): 69 s on 16 vCPUs (AMD EPYC).", "r²SCAN runs of the wide cell without a guest, in the DFT code, 2 runs (132 atoms): 331 to 456 s each on 16 vCPUs (AMD EPYC, Intel Xeon).", "r²SCAN relaxation and single point of a guest at one site, in the DFT code, 5 runs (132 atoms): 1,194 to 1,818 s each on 16 vCPUs (AMD EPYC, Intel Xeon).", "PBEsol search for the perfect crystal's volume, in the DFT code (2 atoms): 6 s on 8 vCPUs (AMD EPYC).", "PBEsol single points on r²SCAN's structures, in the DFT code, 3 runs (132 atoms): 326 to 588 s each on 16 vCPUs (AMD EPYC).", "RPBE search for the perfect crystal's volume, in the DFT code (2 atoms): 9 s on 8 vCPUs (AMD EPYC).", "RPBE single points on r²SCAN's structures, in the DFT code, 3 runs (132 atoms): 412 to 724 s each on 16 vCPUs (AMD EPYC, Intel Xeon)."]}